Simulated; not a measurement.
{"formula": "Ca2MnSe3", "space_group": "Pnma", "property": "orbital make-up of the electronic states", "method": {"name": "r²SCAN, with Löwdin's projections of the states", "program": "our DFT code", "known_error": "In our tests on 61 crystals, our DFT code and VASP agreed within 0.05 eV on a centre and 1 point on a share nine times in ten, but another choice of orbitals often changes a share by 10 to 60% of itself, and typically moves a centre by 0.1 eV, or by 0.3 for an early metal's d and 0.7 for a metal's p."}, "notes": ["Our DFT code projects the states on free atoms' orbitals, made orthogonal by Löwdin's method, and our own script averages over energy, so counts and shares are approximate.", "A shell's centre is the mean energy of the middle 80% of its filled states, over all its element's atoms, and its marks are the means around their 10% and 90% points. Its count includes its share of the bonds, so a formally empty shell has one too.", "Energies are from the valence-band top, and states are counted down to −12 eV, or −17 for Se 4p. A shell may have gaps between its marks, so its centre is a mean and needn't be a level. Weight in a distant band can pull a mark far out, and the centre too.", "The shares of the highest filled and the lowest empty state are means over any states that are degenerate with them. Those within 0.3 eV can differ, since a flatter band nearby can outweigh that state.", "The rest of the states lies in shells that aren't named, such as most elements' outer s, or in no orbital, as between the atoms. Most metals' empty p shells aren't projected on, so their neighbours' counts and shares take in part of that weight.", "The empty d shell of Ca is projected on for the shares, and not for the counts.", "The d shell of Ca is wide enough to take in part of the neighbours' states, so its weight in the filled states can be too high.", "These states are calculated without spin–orbit coupling, which would split Se 4p.", "The remaining notes are on the crystal's structure and ground state.", "r²SCAN can choose the wrong magnetic order, or give one to a crystal that really has none."], "caution": "The crystal's structure or ground state is in some doubt; see the notes after the results.", "values": {"filled_shells": {"Mn 3d": {"electrons_per_atom": 5.4, "centre_eV": -2.57, "lower_mark_eV": -3.8, "upper_mark_eV": -0.7}, "Se 4p": {"electrons_per_atom": 5.3, "centre_eV": -2.25, "lower_mark_eV": -3.9, "upper_mark_eV": -0.7}}, "shares_within_0.3_eV_of_the_valence_band_top_percent": {"Se 4p": 69, "Mn 3d": 23, "Ca 3d": 6, "the rest": 3}, "shares_within_0.3_eV_of_the_conduction_band_bottom_percent": {"Mn 3d": 46, "Ca 3d": 36, "Se 4p": 4, "the rest": 15}, "shares_of_the_highest_filled_state_percent": {"Se 4p": 75, "Mn 3d": 18, "Ca 3d": 4, "the rest": 2}, "shares_of_the_lowest_empty_state_percent": {"Ca 3d": 59, "Mn 3d": 26, "Se 4p": 2, "the rest": 13}}, "structure": {"cell": {"a": 8.672, "b": 4.083, "c": 16.759}, "sites": [["Ca", "4c", 0.0956, 0.25, 0.2198], ["Ca", "4c", 0.2145, 0.25, 0.9537], ["Mn", "4c", 0.1049, 0.25, 0.6263], ["Se", "4c", 0.0505, 0.25, 0.4022], ["Se", "4c", 0.1642, 0.25, 0.773], ["Se", "4c", 0.3715, 0.25, 0.5716]], "relaxed_in": "r²SCAN", "starting_structure": "a guess, made by putting other elements into another crystal's structure, and relaxing or resizing it with learned potentials"}, "ground_state": {"method": "r²SCAN", "program": "our DFT code", "energy_above_hull_meV_per_atom": 96, "magnetic_order": "antiferromagnetic"}, "notes_on_the_results": {"notes": ["The remaining notes are on the crystal's structure and ground state.", "Without a U, the gap in r²SCAN of a compound with moments on an open d shell can be several times too narrow."]}, "run_times": {"this_property": ["Our DFT code, r²SCAN single point with density of states, 2 runs (48 atoms, 3×3×3 k-mesh, 196-point k-mesh for the density of states, spin-polarised): 7.1 to 8.0 min each on 16 vCPUs (AMD EPYC).", "Of these, the runs added for the analysis of the shells (methods run: r²SCAN) used 2.1 vCPU-hours.", "Of these, the runs added for the analysis of the band edges (methods run: r²SCAN) used 1.9 vCPU-hours.", "A calculation may also rest on runs that weren't added for it."]}}